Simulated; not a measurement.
{"formula": "Tl2RhF5", "space_group": "C2/c", "property": "Bader charges", "method": {"name": "r²SCAN, with Bader's analysis of the density", "program": "our DFT code", "known_error": "In our tests on over 100 crystals, our DFT code's and VASP's mean charges of an element differed by 0.01 e in the median, and by about 0.3 e at most, in perchlorates, where our DFT code's match a calculation with all the electrons."}, "notes": ["Sites are numbered by element in the order of the structure's list, and are given only where an element's atoms differ by 0.05 e or more.", "A Bader charge is not an oxidation state: in a salt it's usually smaller, and in an alloy it also counts how the atoms share the space.", "Our own script averages the atoms' charges, and gives any maximum of the density on a bond between two like atoms of a non-metal or metalloid to those atoms.", "The values leave out spin–orbit coupling.", "The remaining notes are on the crystal's structure and ground state.", "In our tests on compounds of Rh, Ir, Pd, Pt or Au with oxygen or a halogen, the gap in r²SCAN was typically 30 to 50% narrower than HSE06's, which may itself be too wide."], "structure": {"cell": {"a": 13.608, "b": 6.192, "c": 7.565, "beta": 121.21}, "sites": [["Tl", "8f", 0.1641, 0.4989, 0.4804], ["Rh", "4a", 0, 0, 0], ["F", "4e", 0, 0.8843, 0.25], ["F", "8f", 0.0486, 0.2918, 0.1193], ["F", "8f", 0.1607, 0.1014, 0.6229]], "relaxed_in": "r²SCAN", "starting_structure": "a guess, made by putting other elements into another crystal's structure, and relaxing or resizing it with learned potentials"}, "values": {"mean_charges_e": {"Tl": 0.88, "Rh": 1.67, "F": -0.69}, "charges_of_unlike_sites_e": {"F1": -0.63, "F2": -0.7, "F3": -0.71}, "mean_basin_volumes_Å3": {"Tl": 27.8, "Rh": 12.1, "F": 13.7}}, "ground_state": {"method": "r²SCAN", "program": "our DFT code", "energy_above_hull_meV_per_atom": 2, "magnetic_order": "none"}, "notes_on_the_results": {"notes": ["The remaining notes are on the crystal's structure and ground state.", "An estimate puts this formula's other structure higher. It rests on a stored DFT result in VASP's r²SCAN, shifted by a fit to the scale of our DFT code's r²SCAN. Only the shift depends on a structure that a learned potential relaxed."]}, "run_times": {"this_property": ["Our DFT code, r²SCAN single point with Bader charges (16 atoms, 144 k-points): 10 s on 16 vCPUs (Intel Xeon)."]}}